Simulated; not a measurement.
{"title": "Native point defects in Al3Nb", "crystal": {"formula": "Al3Nb", "structure": "D022", "space group": "I4/mmm (139)", "r²SCAN conventional cell's edges in Å, and its angles": [3.834, 3.834, 8.579, 90.0, 90.0, 90.0]}, "method": "Plane-wave PAW DFT in our DFT code, in a periodic cell of 108 sites, at the perfect crystal's lattice at 0 K, with no spin–orbit coupling or zero-point energy. The learned potential PET-MAD proposed the starting structures, and gives none of the values. Structures and vibrations are r²SCAN's, without spin, with 0.25 eV of Gaussian smearing and k-points about 0.24 Å⁻¹ apart. Energies are single points on an interpolated mesh that is three times as fine, extrapolated from 0.15 eV of smearing to none, each with a search for lower electronic and magnetic states at 0.39 Å⁻¹. PBEsol and RPBE take those structures, scaled to their own volumes of the crystal. The smooth cutoff's middle is 360 eV in r²SCAN and 360 eV in the others. Each energy is corrected to zero pressure, by r²SCAN's stress and bulk modulus. The vibrations of 3 higher forms were run separately, in 5 minutes on an H100, and aren't among its listed runs.", "lab_check": "This method missed its lab check. The main method differed from the measured values of 12 energies of vacancies' formation and migration by 12% on average; 5 elements' activation energies of self-diffusion by 3% on average; 5 elements' diffusion coefficients at high temperatures by a factor of 6.9 on average (all too low); 7 tracers' activation energies in compounds by 27% on average (5 too high); and 4 tracers' diffusion coefficients in compounds by a factor of 110 on average (all too low). Those are in Al, Co, Cu, Mo, MoSi2, Ni2Si, Ni3Al, NiAl, TiAl and W, and we found no firm value for Ru, Rh or Ir. Only the compounds' tracers were outside our limits. Compounds were taken as exactly stoichiometric, though a slight excess of one element can move their energies by more than these misses.", "our_tests": "In r²SCAN, in five or six crystals of high symmetry, cells of over twice the size moved 24 single defects' formation energies by 2% on average (0.13 eV at most), and 10 vacancies' barriers by 2% (0.08 eV). One of those cells' 9 searches for an interstitial missed its lowest form, by 0.2 eV. Denser k-points moved such energies by under 1% on average, and prefactors by up to threefold. A second search, on another potential, repeated 20 of 20 defects' barriers, and VASP's single points differed on 13 by under 1% on average (0.04 eV at most). A search can still miss a lower form or route. ", "about": "Defects are dilute and in equilibrium, which a real film may be far from at 400 °C or less. All methods take their entropies from r²SCAN's classical harmonic vibrations, with any under 1.0 THz raised to that, and with an even thermal expansion to first order. Electrons' and spins' entropies are left out. A compound's formation energies are effective ones: the slope of the Arrhenius plot of a defect's number at 300 °C, at a fixed composition, which is about zero for the defect that holds an excess. An excess of either element is held in solution, though a real crystal may shed it as another phase. Lengths are in Å, volumes in Å³, charges in e and moments in μB. Bader charges are rough, and are left out where the program found their basins unstable.", "search": "Each unlike site's vacancy or antisite was shaken, and an extra atom was tried in the holes and as dumbbells. DFT relaxed the lowest few of each. A compound's vacancy may fall lower by taking in an atom of the other element, which isn't sought here.", "supercell": [[0.0, -11.5036, 0.0], [-11.5036, 0.0, 0.0], [5.7518, -5.7518, -12.8679]], "perfect crystal, in r²SCAN": {"Al": {"mean Bader charge": 0.19, "mean Bader volume": 14.07}, "Nb": {"mean Bader charge": -0.58, "mean Bader volume": 20.8}}, "defects": [{"defect": "Al vacancy", "stoichiometric": {"effective formation energy, eV": {"r²SCAN": 2.08, "PBEsol": 1.98, "RPBE": 1.75}}, "0.2 at.% more Al": {"effective formation energy, eV": {"r²SCAN": 2.7, "PBEsol": 2.56, "RPBE": 2.29}}, "0.2 at.% more Nb": {"effective formation energy, eV": {"r²SCAN": 1.61, "PBEsol": 1.55, "RPBE": 1.34}}, "r²SCAN relaxation volume": -2.3, "in r²SCAN": {"parts": [{"part": "Al vacancy", "site's multiplicity and symmetry": "2, 4/mmm", "neighbours": {"Nb": "4 at 2.75", "Al": "8 at 2.81"}, "neighbours in the perfect cell": {"Nb": "4 at 2.71", "Al": "8 at 2.88"}, "neighbours' mean Bader charges": {"Nb": -0.47, "Al": 0.1}}]}, "structure": {"elements, in order": "Al80Nb27", "positions": [[-1.9443, -11.5036, -6.3704], [-3.8346, -9.6133, -6.3704], [-0.0327, -11.5035, -4.2894], [1.9172, -11.5035, -6.4302], [-0.0031, -9.5914, -6.427], [-7.6364, -11.5037, -4.2893], [-5.7249, -11.5036, -6.3704], [-7.666, -9.5915, -6.4271], [-5.7478, -9.5904, -0.0359], [-3.8347, -9.6135, -2.2083], [-5.7466, -7.6722, -2.1516], [-3.8346, -7.7018, -4.2893], [-1.9225, -7.6722, -6.427], [-3.8346, -5.7518, -6.4301], [-1.9214, -9.5903, -0.036], [-0.003, -9.5914, -2.1516], [-1.9225, -7.6723, -2.1516], [-0.0014, -7.6706, -4.2893], [1.9172, -7.6704, -6.4345], [-0.0013, -5.7518, -6.4345], [-9.5863, -9.5862, -0.0051], [-7.666, -9.5915, -2.1516], [-9.5863, -7.6703, -2.1442], [-7.6677, -7.6704, -4.2893], [-5.7467, -7.6721, -6.4271], [-7.6678, -5.7518, -6.4345], [-1.9214, -13.4167, -8.5427], [-0.0016, -13.4223, -10.7233], [-1.9166, -11.5035, -10.7154], [-5.7519, -5.7517, -0.005], [-3.8345, -5.7518, -2.1485], [-5.7466, -3.8315, -2.1516], [-3.8344, -3.8019, -4.2893], [-1.9224, -3.8315, -6.427], [-3.8346, -13.3939, -6.3703], [1.9172, -13.4209, -8.5736], [3.836, -13.4223, -10.7233], [1.9172, -11.5035, -10.7233], [-1.9172, -5.7518, -0.0051], [-0.0014, -5.7519, -2.1442], [-1.9225, -3.8314, -2.1516], [-0.0014, -3.8333, -4.2894], [1.9172, -3.8333, -6.4345], [-0.0031, -13.4157, -6.4271], [-5.7478, -13.4167, -8.5427], [-3.8345, -13.4215, -10.7154], [-5.7526, -11.5035, -10.7154], [-9.5863, -5.7518, 0.006], [-7.6678, -5.7518, -2.1442], [-9.5864, -3.8334, -2.1442], [-7.6678, -3.8332, -4.2894], [-5.7467, -3.8314, -6.427], [-7.6661, -13.4157, -6.4271], [-1.9214, -9.5903, -8.5427], [-0.0015, -9.5847, -10.7233], [-1.9158, -7.6706, -10.7233], [-5.7477, -1.9132, -0.036], [-3.8345, -1.8901, -2.2083], [-5.7251, -11.5037, -2.2082], [1.9172, -9.5862, -8.5736], [3.836, -9.5848, -10.7233], [1.9172, -7.6698, -10.7312], [-1.9214, -1.9131, -0.0359], [-0.0031, -1.9121, -2.1516], [-1.944, -11.5035, -2.2082], [-5.7478, -9.5904, -8.5427], [-3.8346, -9.5855, -10.7154], [-5.7534, -7.6705, -10.7233], [-9.5864, -1.9173, -0.0051], [-7.6661, -1.9122, -2.1516], [-9.5863, -11.5036, -2.1485], [-1.9173, -5.7517, -8.5736], [-0.0008, -5.7518, -10.7312], [-1.9158, -15.3365, -10.7233], [1.9172, -5.7517, -8.5847], [3.8352, -5.7517, -10.7312], [1.9172, -15.3373, -10.7312], [-5.7519, -5.7517, -8.5736], [-3.8346, -5.7517, -10.7233], [-5.7533, -15.3365, -10.7233], [-3.8346, -11.5035, -8.5612], [0.0021, -11.5035, -8.5801], [3.8323, -11.5035, -8.5802], [-5.7821, -9.5562, -4.2893], [-3.8346, -7.6668, -8.5801], [-1.8872, -9.5563, -4.2892], [0.0006, -7.6683, -8.5822], [1.9173, -9.5922, -4.2894], [3.8338, -7.6683, -8.5822], [-7.6698, -7.6683, 0.0036], [-5.746, -5.7518, -4.2893], [-3.8346, -3.8366, -8.58], [-3.8346, -7.6668, 0.0015], [-1.9231, -5.7519, -4.2893], [0.0006, -3.8352, -8.5822], [0.0007, -7.6684, 0.0036], [1.9172, -5.7519, -4.2894], [3.8338, -3.8351, -8.5822], [-7.6698, -3.8352, 0.0035], [-5.782, -1.9476, -4.2892], [-3.8345, -3.8367, 0.0014], [-1.887, -1.9476, -4.2894], [0.0007, -3.8352, 0.0035], [1.9172, -1.9115, -4.2894], [-7.6713, 0.0, 0.0015], [-3.8346, 0.0001, -0.0175], [0.0022, 0.0001, 0.0015]]}}, {"defect": "Al vacancy", "stoichiometric": {"effective formation energy, eV": {"r²SCAN": 2.53, "PBEsol": 2.37, "RPBE": 2.16}}, "0.2 at.% more Al": {"effective formation energy, eV": {"r²SCAN": 3.15, "PBEsol": 2.95, "RPBE": 2.7}}, "0.2 at.% more Nb": {"effective formation energy, eV": {"r²SCAN": 2.07, "PBEsol": 1.93, "RPBE": 1.75}}, "r²SCAN relaxation volume": -2.0, "in r²SCAN": {"parts": [{"part": "Al vacancy", "site's multiplicity and symmetry": "4, -4m2", "neighbours": {"Al": "4 at 2.56, 4 at 2.79", "Nb": "4 at 2.94"}, "neighbours in the perfect cell": {"Al": "4 at 2.71, 4 at 2.88", "Nb": "4 at 2.88"}, "neighbours' mean Bader charges": {"Al": 0.2, "Nb": -0.58}}]}}, {"defect": "Nb vacancy", "stoichiometric": {"effective formation energy, eV": {"r²SCAN": 1.87, "PBEsol": 1.74, "RPBE": 1.62}}, "0.2 at.% more Al": {"effective formation energy, eV": {"r²SCAN": 0.0, "PBEsol": 0.0, "RPBE": 0.0}}, "0.2 at.% more Nb": {"effective formation energy, eV": {"r²SCAN": 3.26, "PBEsol": 3.05, "RPBE": 2.84}}, "r²SCAN relaxation volume": -2.6, "in r²SCAN": {"parts": [{"part": "Nb vacancy", "neighbours": {"Al": "4 at 2.59, 8 at 2.90"}, "neighbours in the perfect cell": {"Al": "4 at 2.71, 8 at 2.88"}, "neighbours' mean Bader charges": {"Al": 0.07}}]}, "structure": {"elements, in order": "Al81Nb26", "positions": [[-3.8347, -11.5036, -4.3546], [-1.9016, -11.5036, -6.42], [-3.8345, -9.5705, -6.4199], [0.0024, -11.5036, -4.3], [1.9172, -11.5036, -6.4219], [0.0001, -9.5795, -6.4459], [-7.6718, -11.5036, -4.2999], [-5.7677, -11.5035, -6.4198], [-7.6693, -9.5794, -6.4458], [-5.7543, -9.5839, 0.0021], [-3.8346, -9.5898, -2.144], [-5.7484, -7.6657, -2.1447], [-3.8347, -7.6665, -4.3], [-1.9105, -7.6689, -6.4458], [-3.8347, -5.7517, -6.4219], [-1.9148, -9.5839, 0.0021], [0.0033, -9.5899, -2.1447], [-1.9208, -7.6657, -2.1447], [-0.0026, -7.6716, -4.2914], [1.9172, -7.6702, -6.4363], [-0.0011, -5.7518, -6.4362], [-9.5864, -9.589, 0.0105], [-7.6726, -9.5898, -2.1446], [-9.5865, -7.6657, -2.1453], [-7.6667, -7.6716, -4.2914], [-5.7587, -7.6689, -6.4458], [-7.668, -5.7518, -6.4362], [-2.0021, -13.3362, -8.5788], [0.0002, -13.4277, -10.7115], [-1.9015, -11.5037, -10.7373], [-5.7493, -5.7519, 0.0106], [-3.8346, -5.7519, -2.1447], [-5.7484, -3.8381, -2.1447], [-3.8346, -3.8372, -4.2998], [-1.9104, -3.8347, -6.4459], [-3.8346, -13.4369, -6.42], [1.9175, -13.4282, -8.5786], [3.8344, -13.4276, -10.7115], [1.9173, -11.5036, -10.7355], [-1.9199, -5.7519, 0.0105], [0.0033, -5.7518, -2.1453], [-1.9209, -3.838, -2.1447], [-0.0026, -3.8321, -4.2915], [1.9173, -3.8334, -6.4362], [0.0001, -13.4277, -6.4459], [-5.6668, -13.3358, -8.5788], [-3.8345, -13.4369, -10.7375], [-5.7676, -11.5036, -10.7375], [-9.5863, -5.7519, 0.0652], [-7.6726, -5.7519, -2.1453], [-9.5864, -3.8381, -2.1454], [-7.6667, -3.8321, -4.2915], [-5.7587, -3.8347, -6.4459], [-7.6692, -13.4276, -6.4458], [-2.0022, -9.6712, -8.5787], [0.0001, -9.5795, -10.7115], [-1.9104, -7.6688, -10.7115], [-5.7543, -1.9198, 0.0021], [-3.8347, -1.9138, -2.1441], [-5.7485, -11.5036, -2.144], [1.9172, -9.5788, -8.5788], [3.8345, -9.5795, -10.7115], [1.9173, -7.6702, -10.7211], [-1.9148, -1.9198, 0.0021], [0.0033, -1.914, -2.1447], [-1.9208, -11.5037, -2.1441], [-5.6666, -9.6709, -8.5785], [-3.8345, -9.5704, -10.7374], [-5.7586, -7.6689, -10.7115], [-9.5864, -1.9148, 0.0106], [-7.6726, -1.914, -2.1447], [-9.5864, -11.5037, -2.1447], [-1.9097, -5.7516, -8.5786], [-0.001, -5.7518, -10.7211], [-1.9103, -15.3383, -10.7116], [1.9175, -5.7518, -8.5786], [3.8356, -5.7518, -10.7211], [1.9173, -15.337, -10.721], [-5.7593, -5.7518, -8.5787], [-3.8345, -5.7518, -10.7355], [-5.7587, -15.3383, -10.7115], [-0.0021, -11.5036, -8.5786], [3.8368, -11.5033, -8.5787], [-5.7469, -9.5914, -4.2992], [-3.8344, -7.6709, -8.5787], [-1.9225, -9.5915, -4.2993], [-0.0089, -7.6779, -8.5787], [1.9171, -9.5838, -4.284], [3.8436, -7.678, -8.5787], [-7.6742, -7.6641, 0.0099], [-5.7545, -5.7518, -4.284], [-3.8346, -3.8324, -8.5787], [-3.8346, -7.6717, -0.0054], [-1.9149, -5.7518, -4.284], [-0.0087, -3.8255, -8.5786], [0.0051, -7.664, 0.0099], [1.9171, -5.7519, -4.2871], [3.8436, -3.8255, -8.5787], [-7.6742, -3.8397, 0.0099], [-5.7468, -1.9122, -4.2994], [-3.8346, -3.8321, -0.0054], [-1.9225, -1.9122, -4.2994], [0.0051, -3.8397, 0.0099], [1.9171, -1.9199, -4.284], [-7.6665, -0.0001, -0.0054], [-3.8346, -0.0001, -0.0023], [-0.0026, -0.0001, -0.0054]]}}, {"defect": "Al on Nb's site", "stoichiometric": {"effective formation energy, eV": {"r²SCAN": 2.89, "PBEsol": 2.65, "RPBE": 2.61}}, "0.2 at.% more Al": {"effective formation energy, eV": {"r²SCAN": 0.41, "PBEsol": 0.32, "RPBE": 0.45}}, "0.2 at.% more Nb": {"effective formation energy, eV": {"r²SCAN": 4.76, "PBEsol": 4.39, "RPBE": 4.23}}, "r²SCAN relaxation volume": 2.7, "in r²SCAN": {"parts": [{"part": "Al on Nb's site", "neighbours": {"Al": "4 at 2.74, 8 at 2.89"}, "Bader charge": 0.2, "Bader volume": 15.4}]}, "structure": {"elements, in order": "Al82Nb26", "positions": [[-3.8346, -11.5037, -4.3065], [-1.8788, -11.5037, -6.4468], [-3.8345, -9.5471, -6.4453], [0.0069, -11.5038, -4.2922], [1.9174, -11.5038, -6.4224], [0.0134, -9.5731, -6.4402], [-7.676, -11.5038, -4.291], [-5.791, -11.5036, -6.4451], [-7.6824, -9.5729, -6.4399], [-5.7526, -9.5855, -0.005], [-3.8344, -9.5895, -2.1529], [-5.7511, -7.6686, -2.1446], [-3.8344, -7.6622, -4.2912], [-1.9035, -7.6559, -6.4401], [-3.8343, -5.7517, -6.4225], [-1.9161, -9.5856, -0.0052], [0.0007, -9.5872, -2.1447], [-1.9177, -7.6686, -2.1448], [-0.0008, -7.6702, -4.2841], [1.9173, -7.6608, -6.4274], [0.0081, -5.7518, -6.4273], [-9.5861, -9.5934, 0.0029], [-7.6695, -9.5871, -2.1445], [-9.5863, -7.6663, -2.1363], [-7.6681, -7.6701, -4.2838], [-5.7652, -7.6556, -6.4399], [-7.6772, -5.7517, -6.4274], [-1.9017, -13.436, -8.5788], [0.0135, -13.4345, -10.7169], [-1.8787, -11.5037, -10.7103], [-5.7448, -5.7521, 0.0029], [-3.8345, -5.752, -2.1447], [-5.751, -3.8354, -2.1446], [-3.8344, -3.8416, -4.292], [-1.9036, -3.8476, -6.4404], [-3.8345, -13.4594, -6.4469], [1.9175, -13.4363, -8.5786], [3.8214, -13.4345, -10.7172], [1.9174, -11.5039, -10.7349], [-1.9241, -5.7521, 0.0016], [0.0032, -5.752, -2.1366], [-1.9179, -3.8353, -2.1448], [-0.0009, -3.8337, -4.2842], [1.9173, -3.8426, -6.4273], [0.0132, -13.4344, -6.4403], [-5.7682, -13.4392, -8.5788], [-3.8345, -13.4595, -10.7104], [-5.791, -11.5036, -10.7122], [-9.5861, -5.752, 0.0173], [-7.6719, -5.752, -2.1363], [-9.5862, -3.8378, -2.1366], [-7.668, -3.8338, -4.284], [-5.765, -3.8479, -6.4402], [-7.6821, -13.4345, -6.4401], [-1.8991, -9.5701, -8.5785], [0.0133, -9.573, -10.7171], [-1.9035, -7.656, -10.717], [-5.7525, -1.9184, -0.0052], [-3.8344, -1.9144, -2.1528], [-5.7486, -11.5036, -2.1527], [1.9175, -9.5712, -8.5788], [3.8215, -9.573, -10.7174], [1.9174, -7.6609, -10.73], [-1.9162, -1.9183, -0.0054], [0.0008, -1.9167, -2.1448], [-1.9201, -11.5037, -2.1529], [-5.7708, -9.567, -8.5784], [-3.8345, -9.5471, -10.712], [-5.765, -7.6559, -10.7174], [-9.586, -1.9104, 0.0017], [-7.6696, -1.9168, -2.1447], [-9.5862, -11.5036, -2.1447], [-1.9015, -5.7517, -8.5786], [0.0082, -5.7519, -10.7299], [-1.9034, -15.3514, -10.7169], [1.917, -5.7514, -8.5786], [3.8264, -5.7519, -10.7299], [1.9174, -15.3462, -10.7299], [-5.7667, -5.7519, -8.5788], [-3.8341, -5.7518, -10.7349], [-5.7651, -15.3516, -10.7171], [-3.8405, -11.4987, -8.5787], [0.0222, -11.504, -8.5786], [3.8137, -11.5039, -8.5787], [-5.7484, -9.5898, -4.3159], [-3.8339, -7.648, -8.5787], [-1.9206, -9.59, -4.316], [0.0134, -7.6559, -8.5786], [1.9174, -9.582, -4.2813], [3.821, -7.6554, -8.5787], [-7.6724, -7.6657, 0.0267], [-5.7562, -5.752, -4.2814], [-3.834, -3.8564, -8.5786], [-3.8343, -7.6738, -0.0081], [-1.9126, -5.752, -4.2813], [0.013, -3.8472, -8.5786], [0.0037, -7.6658, 0.0267], [1.9172, -5.752, -4.272], [3.8216, -3.8478, -8.5786], [-7.6723, -3.8383, 0.0267], [-5.7482, -1.914, -4.316], [-3.8343, -3.8302, -0.008], [-1.9208, -1.9138, -4.3161], [0.0036, -3.8381, 0.0267], [1.9174, -1.922, -4.2812], [-7.6643, -0.0002, -0.0081], [-3.8344, -0.0001, -0.0173], [-0.0043, -0.0002, -0.008]]}}, {"defect": "Nb on Al's site", "stoichiometric": {"effective formation energy, eV": {"r²SCAN": 1.86, "PBEsol": 1.74, "RPBE": 1.62}}, "0.2 at.% more Al": {"effective formation energy, eV": {"r²SCAN": 4.35, "PBEsol": 4.06, "RPBE": 3.78}}, "0.2 at.% more Nb": {"effective formation energy, eV": {"r²SCAN": 0.0, "PBEsol": 0.0, "RPBE": 0.0}}, "r²SCAN relaxation volume": 5.6, "in r²SCAN": {"parts": [{"part": "Nb on Al's site", "site's multiplicity and symmetry": "2, 4/mmm", "neighbours": {"Nb": "4 at 2.79", "Al": "8 at 2.88"}, "Bader charge": 0.18, "Bader volume": 17.4}]}, "structure": {"elements, in order": "Al80Nb28", "positions": [[-1.8842, -11.5036, -6.4113], [-3.8344, -9.5532, -6.4111], [0.0036, -11.5036, -4.2889], [1.9171, -11.5035, -6.43], [0.014, -9.5721, -6.434], [-7.6728, -11.5036, -4.2897], [-5.7848, -11.5033, -6.4114], [-7.6832, -9.5721, -6.434], [-5.7556, -9.5826, -0.0086], [-3.8346, -9.5536, -2.1671], [-5.7659, -7.655, -2.1444], [-3.8345, -7.6654, -4.2883], [-1.9033, -7.6549, -6.4339], [-3.8346, -5.752, -6.43], [-1.9134, -9.5826, -0.0095], [0.0141, -9.5721, -2.1446], [-1.903, -7.6549, -2.1445], [0.0205, -7.6483, -4.2899], [1.9172, -7.6601, -6.444], [0.0088, -5.7516, -6.4441], [-9.5863, -9.5848, -0.0006], [-7.6831, -9.5721, -2.1446], [-9.5864, -7.6601, -2.1346], [-7.6897, -7.6484, -4.2894], [-5.7658, -7.655, -6.4339], [-7.6779, -5.7518, -6.4439], [-1.9134, -13.4246, -8.5695], [-0.0007, -13.4216, -10.7232], [-1.9186, -11.5035, -10.7099], [-5.7533, -5.7518, -0.0001], [-3.8345, -5.7515, -2.1487], [-5.7659, -3.8487, -2.1447], [-3.8346, -3.8378, -4.2911], [-1.9031, -3.8484, -6.4342], [-3.8347, -13.4535, -6.4119], [1.9173, -13.4223, -8.5778], [3.8351, -13.4216, -10.7233], [1.9173, -11.5036, -10.7232], [-1.9158, -5.7518, -0.0004], [0.0089, -5.7517, -2.1347], [-1.9033, -3.8485, -2.1447], [0.0207, -3.8551, -4.2894], [1.9173, -3.8434, -6.444], [0.0141, -13.4349, -6.434], [-5.7557, -13.4246, -8.57], [-3.8343, -13.4193, -10.7099], [-5.7505, -11.5036, -10.7101], [-9.5863, -5.7519, 0.0165], [-7.6778, -5.7518, -2.1346], [-9.5862, -3.8434, -2.1346], [-7.6896, -3.8551, -4.2894], [-5.7661, -3.8485, -6.4341], [-7.6829, -13.4348, -6.434], [-1.9134, -9.5823, -8.5694], [-0.0007, -9.5855, -10.7233], [-1.9166, -7.6699, -10.7233], [-5.7557, -1.9212, -0.0091], [-3.8345, -1.9507, -2.1672], [-5.7848, -11.5037, -2.1671], [1.9172, -9.5847, -8.5783], [3.8352, -9.5856, -10.7232], [1.9172, -7.6676, -10.7365], [-1.9133, -1.9213, -0.0082], [0.0141, -1.9316, -2.1445], [-1.8843, -11.5036, -2.1672], [-5.7557, -9.5824, -8.5697], [-3.8345, -9.5877, -10.71], [-5.7524, -7.6698, -10.7232], [-9.5863, -1.9188, -0.0004], [-7.6831, -1.9315, -2.1446], [-9.5862, -11.5037, -2.1485], [-1.9158, -5.7518, -8.5783], [0.0013, -5.7519, -10.7366], [-1.9166, -15.3374, -10.7233], [1.9173, -5.7517, -8.5951], [3.8332, -5.7516, -10.7365], [1.9172, -15.3396, -10.7367], [-5.7533, -5.7518, -8.5784], [-3.8345, -5.7517, -10.7233], [-5.7525, -15.3374, -10.7233], [-3.8345, -11.5034, -8.5344], [-0.0027, -11.5035, -8.5713], [3.8372, -11.5035, -8.5713], [-5.8059, -9.5323, -4.2892], [-3.8346, -7.6717, -8.5713], [-1.8632, -9.5321, -4.2892], [0.0046, -7.6644, -8.593], [1.9172, -9.5842, -4.2893], [3.8299, -7.6644, -8.5929], [-7.6736, -7.6645, 0.0144], [-5.7537, -5.7517, -4.2893], [-3.8346, -3.8317, -8.5714], [-3.8346, -7.6719, -0.0073], [-1.9153, -5.7516, -4.2893], [0.0045, -3.8391, -8.593], [0.0046, -7.6645, 0.0143], [1.9173, -5.7517, -4.2893], [3.83, -3.839, -8.593], [-7.6736, -3.8392, 0.0144], [-5.8061, -1.9714, -4.2893], [-3.8346, -3.8318, -0.0073], [-1.8628, -1.9714, -4.2894], [0.0046, -3.8392, 0.0144], [1.9173, -1.9193, -4.2893], [-7.6663, -0.0001, -0.0073], [-3.8345, -0.0003, -0.0442], [-0.0027, -0.0001, -0.0073], [-3.8345, -11.5039, -4.2892]]}}, {"defect": "Nb on Al's site", "stoichiometric": {"effective formation energy, eV": {"r²SCAN": 2.49, "PBEsol": 2.33, "RPBE": 2.16}}, "0.2 at.% more Al": {"effective formation energy, eV": {"r²SCAN": 4.98, "PBEsol": 4.65, "RPBE": 4.32}}, "0.2 at.% more Nb": {"effective formation energy, eV": {"r²SCAN": 0.63, "PBEsol": 0.59, "RPBE": 0.54}}, "r²SCAN relaxation volume": 7.1, "in r²SCAN": {"parts": [{"part": "Nb on Al's site", "site's multiplicity and symmetry": "4, -4m2", "neighbours": {"Al": "4 at 2.77, 4 at 2.87", "Nb": "4 at 2.86"}, "Bader charge": 0.05, "Bader volume": 17.9}]}}, {"defect": "Al interstitial", "stoichiometric": {"effective formation energy, eV": {"r²SCAN": 3.76, "PBEsol": 3.78, "RPBE": 3.64}}, "0.2 at.% more Al": {"effective formation energy, eV": {"r²SCAN": 3.14, "PBEsol": 3.2, "RPBE": 3.1}}, "0.2 at.% more Nb": {"effective formation energy, eV": {"r²SCAN": 4.23, "PBEsol": 4.21, "RPBE": 4.04}}, "r²SCAN relaxation volume": 19.3, "in r²SCAN": {"parts": [{"part": "Al interstitial", "neighbours": {"Al": "1 at 2.31, 4 at 2.41", "Nb": "4 at 2.87"}}], "dumbbell": "Al and Al share Al's site, 2.31 Å apart along about ⟨001⟩.", "other atoms far off any site, with that distance": [["Al", 1.15]]}, "structure": {"elements, in order": "Al82Nb27", "positions": [[-3.849, -11.5179, -4.2465], [-1.9174, -11.7225, -6.3164], [-4.0536, -9.5863, -6.3164], [0.0141, -11.5178, -4.2464], [1.9478, -11.5431, -6.4307], [0.219, -9.5863, -6.3165], [-7.6692, -11.5145, -4.2808], [-5.7824, -11.5431, -6.4306], [-7.6691, -9.5863, -6.434], [-5.741, -9.5863, -0.0083], [-3.831, -9.5864, -2.1458], [-5.7515, -7.6687, -2.1446], [-3.849, -7.6548, -4.2463], [-1.9173, -7.45, -6.3165], [-3.8741, -5.7212, -6.4306], [-1.9174, -9.5864, -0.0087], [-0.0038, -9.5864, -2.1459], [-1.9174, -7.6728, -2.1459], [0.0142, -7.6549, -4.2463], [1.9477, -7.6295, -6.4307], [0.0395, -5.7212, -6.4307], [-9.5972, -9.5863, -0.0083], [-7.6692, -9.5863, -2.1446], [-9.5869, -7.6687, -2.1446], [-7.6692, -7.6583, -4.2809], [-5.7823, -7.6295, -6.4306], [-7.6691, -5.7354, -6.4365], [-1.9173, -13.4293, -8.5786], [0.0395, -13.4513, -10.7265], [-1.9173, -11.7226, -10.8407], [-5.7376, -5.7661, -0.0429], [-3.835, -5.7523, -2.1446], [-5.7556, -3.8346, -2.1434], [-3.8454, -3.8346, -4.2808], [-1.9173, -3.8345, -6.434], [-3.8741, -13.4514, -6.4306], [1.9086, -13.4121, -8.5786], [3.8345, -13.4372, -10.7207], [1.9478, -11.5431, -10.7266], [-1.9174, -5.7626, -0.0083], [0.0003, -5.7523, -2.1446], [-1.9174, -3.8346, -2.1446], [0.0107, -3.8346, -4.2808], [1.9336, -3.8345, -6.4365], [0.0395, -13.4513, -6.4307], [-5.7431, -13.4121, -8.5787], [-3.8741, -13.4514, -10.7266], [-5.7824, -11.5431, -10.7266], [-9.6008, -5.7662, -0.0428], [-7.6692, -5.7482, -2.1434], [-9.5828, -3.8346, -2.1434], [-7.6692, -3.8345, -4.2805], [-5.7682, -3.8345, -6.4365], [-7.6691, -13.4372, -6.4365], [-1.9173, -9.5863, -9.7313], [0.219, -9.5863, -10.8408], [-1.9174, -7.45, -10.8408], [-5.7377, -1.9031, -0.0428], [-3.8351, -1.9169, -2.1446], [-5.7515, -11.504, -2.1446], [1.9258, -9.5863, -8.5787], [3.8346, -9.5863, -10.7232], [1.9478, -7.6295, -10.7265], [-1.9173, -1.9065, -0.0083], [0.0002, -1.9169, -2.1447], [-1.9174, -11.5, -2.1458], [-5.7603, -9.5863, -8.5783], [-4.0537, -9.5864, -10.8407], [-5.7823, -7.6295, -10.7266], [-9.6007, -1.903, -0.043], [-7.6692, -1.921, -2.1434], [-9.5868, -11.504, -2.1446], [-1.9173, -5.7431, -8.5786], [0.0395, -5.7213, -10.7265], [-1.9173, -15.3381, -10.7232], [1.9086, -5.7604, -8.5785], [3.8345, -5.7354, -10.7206], [1.9336, -15.3381, -10.7206], [-5.7431, -5.7604, -8.5785], [-3.8741, -5.7213, -10.7266], [-5.7682, -15.3381, -10.7207], [-1.9173, -9.5863, -7.4261], [-0.0553, -11.4482, -8.5786], [3.8346, -11.5086, -8.5786], [-5.7706, -9.5864, -4.2718], [-3.7792, -7.7243, -8.5786], [-1.9175, -9.5863, -4.3298], [-0.0553, -7.7243, -8.5786], [1.9359, -9.5864, -4.2719], [3.8345, -7.664, -8.5786], [-7.6691, -7.6878, -0.0174], [-5.7598, -5.744, -4.2849], [-3.8396, -3.8345, -8.5786], [-3.8268, -7.6769, -0.0044], [-1.9174, -5.7332, -4.2719], [0.005, -3.8345, -8.5786], [-0.008, -7.677, -0.0044], [1.9249, -5.744, -4.2849], [3.8346, -3.8344, -8.5786], [-7.6692, -3.8346, 0.0405], [-5.7597, -1.9252, -4.2848], [-3.8159, -3.8346, -0.0174], [-1.9174, -1.936, -4.2719], [-0.0187, -3.8346, -0.0174], [1.9249, -1.9251, -4.2849], [-7.6692, 0.0187, -0.0174], [-3.8269, 0.0077, -0.0043], [-0.0079, 0.0078, -0.0044], [-3.7792, -11.4482, -8.5786]]}}, {"defect": "Nb on Al's site and Al interstitial, which the Nb interstitial can turn into", "stoichiometric": {"effective formation energy, eV": {"r²SCAN": 6.41, "PBEsol": 6.19, "RPBE": 5.87}}, "0.2 at.% more Al": {"effective formation energy, eV": {"r²SCAN": 8.28, "PBEsol": 7.93, "RPBE": 7.5}}, "0.2 at.% more Nb": {"effective formation energy, eV": {"r²SCAN": 5.02, "PBEsol": 4.88, "RPBE": 4.66}}, "r²SCAN relaxation volume": 27.7, "in r²SCAN": {"parts": [{"part": "Nb on Al's site", "site's multiplicity and symmetry": "4, -4m2", "neighbours": {"Al": "1 at 2.47, 2 at 2.69, 2 at 2.76, 1 at 2.86, 2 at 2.94", "Nb": "1 at 2.68, 1 at 2.82, 2 at 3.06"}}, {"part": "Al interstitial", "neighbours": {"Al": "1 at 2.29, 4 at 2.40", "Nb": "4 at 2.90"}}], "dumbbell": "Al and Al share Al's site, 2.29 Å apart along about ⟨001⟩.", "the parts' distances from each other, from an antisite's lattice site": [3.87], "other atoms far off any site, with that distance": [["Al", 1.07]]}, "structure": {"elements, in order": "Al81Nb28", "positions": [[-3.8576, -11.5036, -5.3635], [-3.8074, -9.4013, -6.5564], [-0.0206, -11.5037, -4.4051], [1.9044, -11.5035, -6.4182], [0.0402, -9.5156, -6.4348], [-7.6887, -11.5035, -4.2714], [-5.9868, -11.5034, -6.5242], [-7.7056, -9.5421, -6.4261], [-5.7683, -9.5708, 0.0426], [-3.8431, -9.3452, -2.0202], [-5.7984, -7.6322, -2.1366], [-3.8436, -7.6599, -4.308], [-1.8835, -7.6317, -6.4533], [-3.839, -5.7518, -6.4371], [-1.9009, -9.5722, 0.0333], [0.0386, -9.5471, -2.1447], [-1.8741, -7.6404, -2.1411], [-0.01, -7.6789, -4.2924], [1.9205, -7.6448, -6.4292], [0.0174, -5.7518, -6.4336], [-9.5878, -9.5758, 0.0067], [-7.7066, -9.5441, -2.1345], [-9.5893, -7.6479, -2.1434], [-7.6613, -7.6754, -4.2861], [-5.7781, -7.6512, -6.4333], [-7.6731, -5.7517, -6.4255], [-1.8972, -13.4449, -8.6295], [-0.0004, -13.4311, -10.7265], [-1.9158, -11.5035, -10.7261], [-5.7654, -5.7517, 0.0171], [-3.8349, -5.7518, -2.1434], [-5.7983, -3.8713, -2.1366], [-3.8435, -3.8436, -4.3079], [-1.8835, -3.8719, -6.4531], [-3.8073, -13.6058, -6.5564], [1.9391, -13.4569, -8.5847], [3.8386, -13.4263, -10.7198], [1.9282, -11.5035, -10.7212], [-1.9055, -5.7518, 0.0152], [0.0156, -5.7519, -2.1414], [-1.8741, -3.8633, -2.1411], [-0.01, -3.8246, -4.2921], [1.9205, -3.8586, -6.4292], [0.0402, -13.4914, -6.4345], [-5.7768, -13.4465, -8.5987], [-3.8331, -13.4226, -10.7188], [-5.7587, -11.5036, -10.7131], [-9.5843, -5.7519, 0.0189], [-7.6893, -5.7518, -2.1432], [-9.5892, -3.8556, -2.1433], [-7.6612, -3.828, -4.2863], [-5.778, -3.8522, -6.4333], [-7.7056, -13.4649, -6.4262], [-1.8973, -9.5623, -8.6305], [-0.0003, -9.5758, -10.7267], [-1.9177, -7.6651, -10.7236], [-5.7683, -1.9328, 0.0422], [-3.843, -2.1583, -2.0201], [-5.9937, -11.5035, -2.0215], [1.9392, -9.5501, -8.5845], [3.8386, -9.581, -10.7198], [1.9251, -7.6608, -10.7289], [-1.9008, -1.9314, 0.0336], [0.0385, -1.9567, -2.1446], [-1.6729, -11.5035, -2.0295], [-5.7769, -9.5605, -8.5986], [-3.8333, -9.5845, -10.719], [-5.7536, -7.669, -10.7222], [-9.5879, -1.9277, 0.0067], [-7.7065, -1.9594, -2.1344], [-9.5967, -11.5036, -2.1504], [-1.9072, -5.7519, -8.5953], [0.0058, -5.7518, -10.7281], [-1.9177, -15.342, -10.7234], [1.9233, -5.7517, -8.59], [3.836, -5.7517, -10.7302], [1.9252, -15.3463, -10.7289], [-5.7572, -5.7517, -8.5852], [-3.8343, -5.7517, -10.7242], [-5.7536, -15.3381, -10.7222], [-3.8392, -11.5036, -3.0717], [-3.8711, -11.5034, -8.5372], [0.0835, -11.5033, -8.6187], [3.8109, -11.5035, -8.5815], [-5.7125, -9.6402, -4.272], [-3.8428, -7.6388, -8.6003], [-1.9825, -9.6223, -4.2704], [0.021, -7.6435, -8.5947], [1.9258, -9.5757, -4.277], [3.8344, -7.652, -8.5799], [-7.6795, -7.6618, 0.0054], [-5.7583, -5.7517, -4.2868], [-3.8427, -3.8649, -8.6002], [-3.8335, -7.6474, 0.0225], [-1.9152, -5.7518, -4.2858], [0.0209, -3.8602, -8.5945], [0.0093, -7.6581, 0.0115], [1.9158, -5.7517, -4.2863], [3.8343, -3.8515, -8.58], [-7.6796, -3.8418, 0.0053], [-5.7124, -1.8631, -4.2721], [-3.8335, -3.8562, 0.0225], [-1.9826, -1.8814, -4.2699], [0.0093, -3.8457, 0.0116], [1.9259, -1.9278, -4.277], [-7.6896, 0.0, 0.0212], [-3.8356, 0.0, -0.0469], [0.021, 0.0001, 0.0166], [-1.7601, -11.5033, -6.6722]]}}, {"defect": "Nb interstitial", "stoichiometric": {"effective formation energy, eV": {"r²SCAN": 7.31, "PBEsol": 7.02, "RPBE": 6.69}}, "0.2 at.% more Al": {"effective formation energy, eV": {"r²SCAN": 9.18, "PBEsol": 8.76, "RPBE": 8.31}}, "0.2 at.% more Nb": {"effective formation energy, eV": {"r²SCAN": 5.91, "PBEsol": 5.72, "RPBE": 5.47}}, "r²SCAN relaxation volume": 30.6, "in r²SCAN": {"parts": [{"part": "Nb interstitial", "neighbours": {"Al": "4 at 2.41, 1 at 2.47", "Nb": "1 at 2.54"}}], "other atoms far off any site, with that distance": [["Al", 0.67]]}}], "run_times": ["r²SCAN relaxation of the crystal, and its stresses in each functional, in our DFT code (4 atoms): 45 s on 16 vCPUs (AMD EPYC).", "r²SCAN relaxation in our DFT code (108 atoms): 7 s on 16 vCPUs (AMD EPYC).", "r²SCAN single point, with a search for lower electronic states, in our DFT code (108 atoms): 205 s on 16 vCPUs (AMD EPYC).", "PBEsol single point, with a search for lower electronic states, in our DFT code, 10 runs (107 to 109 atoms): 12 to 17 s each on one H200.", "RPBE single point, with a search for lower electronic states, in our DFT code, 10 runs (107 to 109 atoms): 11 to 21 s each on one H200.", "r²SCAN vibrations in our DFT code, 8 runs (107 to 109 atoms): 10 to 206 s each on one H200.", "search for forms on a learned potential, 6 runs (107 to 109 atoms): 25 to 171 s each on 16 vCPUs (AMD EPYC, Intel Xeon).", "r²SCAN single points on proposed structures in our DFT code, 6 runs (107 to 109 atoms): 8 to 13 s each on one H200.", "r²SCAN relaxation in our DFT code, 9 runs (107 to 109 atoms): 7 to 15 s each on one H200.", "r²SCAN single point, with a search for lower electronic states, in our DFT code, 9 runs (107 to 109 atoms): 16 to 25 s each on one H200."]}